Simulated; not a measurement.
{"material": "P-3m1 ZrS₂(0001) on Pnnm OsSb₂(110)", "family": "junctions of semiconductors and insulators", "design": {"substrate": "OsSb2", "film": "ZrS2", "fit": 1}, "method": "One abrupt interface between two stoichiometric slabs in vacuum, at 0 K, with the film strained to the substrate. Indices are on the axes of each space group's standard setting. Each crystal was relaxed beforehand in r²SCAN+rVV10 in VASP. The learned potential PET-MAD ranked its faces and endings, and with D3 chose the arrangement, and but for magnetic metals and some other magnets set the film's thinning and inner displacements and each slab's far face, which DFT holds as they are. r²SCAN+rVV10 in our DFT code (PAW, 480 eV, dipole correction) relaxed up to 6 Å on each side of the interface, and the same atoms of each slab alone, for up to three pairs of endings. The values are those of the pair with the highest work of separation less the cost of its two cuts, which is the potential's less what the bare slabs gain in DFT. Band edges are those of the unstrained bulk crystals in HSE06, plus any spin–orbit shift from r²SCAN in VASP, lined up by the atoms' potentials in each slab's middle, and followed to the interface along any field there.", "check_against_measurements": {"summary": "The valence offsets were compared with published measurements on 103 pairs, whatever face was measured, and the conduction offsets on 40, many of them derived from measured gaps. They were 0.91 and 0.93 eV off (root mean square). Half of the valence offsets were within 0.38 eV, but 19 missed by over 1 eV, and the worst by 3.9 eV. Sorted afterwards, those with a face that is said to be made neutral by a partly filled plane, or with a warning of a field, did no better than predicting no change, and those with a gap of over 6 eV were about 1.2 eV off. The work and the dipole are unchecked. About a fifth of the library was added after this comparison: most of its magnets, ordered alloys and semimetals, every crystal of over 24 atoms, and those with Pr, Nd or a noble gas.", "properties": {"valence offset": {"bar": "missed, with a mean error in a change of 0.92 eV, against a bar of 0.35 and 1.76 for predicting no change", "least_change_taken_as_resolved": "0.95 eV"}, "conduction offset": {"bar": "missed, with a mean error in a change of 0.70 eV, against a bar of 0.35 and 1.42 for predicting no change", "least_change_taken_as_resolved": "0.95 eV"}}}, "warnings": ["Nothing tests how far the two crystals would react in time, or whether this interface could be grown. Other faces, endings or oxygen contents can give very different values."], "caution": "Some of these results are doubtful; see the notes after them.", "substrate": {"formula": "OsSb2", "space_group": "Pnnm", "lattice_lengths_A": [5.95, 6.703, 3.226], "face": "(110)", "cells_in_the_ending": 1, "outer_planes_before_relaxing": "Sb, Sb at 1.3 Å, Os₂ at 2.0 Å, Sb at 2.8 Å", "on_the_relaxed_bare_face": "each element's outermost atom lies at a depth of 0.0 Å for Sb and 1.6 Å for Os", "hse06_gap_eV": 0.88, "r2scan_rvv10_gap_without_spin_orbit_coupling_eV": 0.51, "spin_orbit_coupling_included": true, "bare_ionisation_energy_eV": 5.18, "bare_electron_affinity_eV": 4.29}, "film": {"formula": "ZrS2", "space_group": "P-3m1", "lattice_lengths_A": [3.678, 3.678, 5.856], "face": "(0001)", "cells_in_the_ending": 1, "outer_planes_before_relaxing": "S, Zr at 1.4 Å, S at 2.9 Å", "on_the_relaxed_bare_face": "each element's outermost atom lies at a depth of 0.0 Å for S and 1.4 Å for Zr", "note": "The lattice lengths are the unstrained crystal's, and the bare levels the strained film's.", "hse06_gap_eV": 1.67, "r2scan_rvv10_gap_without_spin_orbit_coupling_eV": 1.17, "spin_orbit_coupling_included": true, "bare_ionisation_energy_eV": 6.83, "bare_electron_affinity_eV": 5.16}, "fit": "5 cells of ZrS₂(0001) on 2 of OsSb₂(110), with [1-100] along [001], in 57.8 Å² and 120 atoms; the film is strained by +1.3% and −2.5% in the plane and +0.6% along its normal", "values": {"valence_offset_eV": -0.43, "conduction_offset_eV": 0.36, "work_of_separation_J_per_m2": 0.39, "shortest_distance_across_A": 2.85, "interface_dipole_eV": 1.23, "alignment": "straddling (type I), with the lower conduction edge in OsSb₂ and the higher valence edge in OsSb₂"}, "standard_errors": {}, "definitions": {"valence_offset_eV": "The film's valence edge less the substrate's.", "conduction_offset_eV": "The film's conduction edge less the substrate's.", "work_of_separation_J_per_m2": "The energy to part the interface into two relaxed slabs, with the film still strained.", "shortest_distance_across_A": "The shortest distance between an atom of the substrate and one of the film.", "interface_dipole_eV": "How far joining raises the film's levels against the substrate's, from where a common vacuum level puts them."}, "search": ["the learned potential PET-MAD, with D3's dispersion, relaxed 32 placings, and has a work of separation of 0.48 J/m² for this one", "OsSb₂ ends, before relaxing and in one cell of its face, in Sb, Sb at 1.3 Å, Os₂ at 2.0 Å, Sb at 2.8 Å", "ZrS₂ ends, before relaxing and in one cell of its face, in S, Zr at 1.4 Å, S at 2.9 Å"], "other_endings": [], "bonding": "shortest distance across 2.85 Å (S–Sb, the film's atom first); contacts within 1.17 times their covalent radii and 0.7 Å of both atoms' shortest: S–Sb 1.7 per nm² at 2.85 Å", "structure": {"cell_A": [[-6.451, 0.0, 0.0], [-3.226, -8.963, 0.0], [0.0, 0.0, 57.6]], "symbols": "Sb Sb Os Os Sb Sb Sb Sb Os Os Sb Sb Sb Sb Os Os Sb Sb Sb Sb Os Os Sb Sb Sb Sb Os Os Sb Sb Sb Sb Os Os Sb Sb Sb Sb Os Os Sb Sb Sb Sb Os Os Sb Sb Sb Sb Os Os Sb Sb Sb Sb Os Os Sb Sb S Zr S S Zr S S Zr S S Zr S S Zr S S Zr S S Zr S S Zr S S Zr S S Zr S S Zr S S Zr S S Zr S S Zr S S Zr S S Zr S S Zr S S Zr S S Zr S S Zr S", "substrate_atoms": 60, "positions_from_the_learned_potential_A": [[-6.45, -5.07, 6.65], [-4.84, -0.13, 7.6], [-6.45, -2.09, 8.38], [-4.84, -6.54, 8.29], [-4.84, -4.0, 9.2], [-6.45, -7.11, 10.34], [-6.45, -1.0, 10.75], [-4.84, -4.11, 12.02], [-6.45, -6.08, 12.81], [-4.84, -1.59, 12.81], [-4.84, -8.04, 13.6], [-6.45, -2.14, 14.86], [-6.45, -5.0, 15.21], [-4.84, -8.06, 16.47], [-6.45, -1.06, 17.26], [-4.84, -5.54, 17.26], [-4.84, -3.03, 18.05], [-6.45, -6.09, 19.31], [-6.45, -8.94, 19.66], [-4.84, -3.05, 20.92], [-6.45, -5.01, 21.71], [-4.84, -0.53, 21.71], [-4.84, -6.98, 22.5], [-6.45, -1.11, 23.78], [-6.45, -3.97, 24.19], [-4.89, -7.08, 25.33], [-3.22, -0.13, 26.1], [-4.83, -4.54, 26.26], [-4.83, -1.98, 26.99], [-6.47, -5.43, 28.12], [-3.23, -5.07, 6.65], [-1.61, -0.13, 7.6], [-3.23, -2.09, 8.38], [-8.07, -6.54, 8.29], [-1.61, -4.0, 9.2], [-3.23, -7.11, 10.34], [-3.23, -1.0, 10.75], [-1.61, -4.11, 12.02], [-3.23, -6.08, 12.81], [-1.61, -1.59, 12.81], [-8.06, -8.04, 13.6], [-3.23, -2.14, 14.86], [-3.23, -5.0, 15.21], [-8.06, -8.06, 16.47], [-3.23, -1.06, 17.26], [-8.06, -5.54, 17.26], [-1.61, -3.03, 18.05], [-3.23, -6.09, 19.31], [-3.23, -8.94, 19.66], [-1.61, -3.05, 20.92], [-3.23, -5.01, 21.71], [-1.61, -0.53, 21.71], [-8.06, -6.98, 22.5], [-3.22, -1.15, 23.75], [-3.23, -3.99, 24.16], [-8.0, -7.08, 25.32], [-6.44, -0.02, 26.15], [-8.07, -4.53, 26.24], [-1.61, -1.98, 26.97], [-3.21, -6.15, 27.74], [-6.18, -5.73, 50.95], [-5.09, -3.94, 49.5], [-7.22, -3.94, 48.05], [-6.12, -5.74, 45.12], [-5.03, -3.95, 43.67], [-7.16, -3.95, 42.22], [-6.12, -5.74, 39.23], [-5.03, -3.95, 37.78], [-7.16, -3.95, 36.33], [-6.04, -5.74, 33.45], [-4.94, -3.94, 32.03], [-7.08, -3.98, 30.5], [-2.96, -7.53, 50.95], [-8.31, -5.74, 49.5], [-3.99, -5.73, 48.05], [-2.9, -7.54, 45.12], [-8.26, -5.74, 43.67], [-3.94, -5.74, 42.22], [-2.9, -7.54, 39.23], [-8.26, -5.74, 37.78], [-3.94, -5.74, 36.33], [-2.85, -7.56, 33.43], [-8.16, -5.77, 32.07], [-3.86, -5.73, 30.57], [-6.18, -2.15, 50.95], [-5.09, -0.36, 49.5], [-0.77, -0.35, 48.05], [-6.12, -2.16, 45.12], [-5.03, -0.36, 43.67], [-0.71, -0.37, 42.22], [-6.12, -2.16, 39.23], [-5.03, -0.36, 37.78], [-0.71, -0.37, 36.33], [-6.1, -2.16, 33.39], [-4.99, -0.37, 31.97], [-0.67, -0.34, 30.47], [-2.96, -0.36, 50.95], [-5.09, -7.53, 49.5], [-7.22, -7.52, 48.05], [-2.9, -0.36, 45.12], [-5.03, -7.54, 43.67], [-7.16, -7.54, 42.22], [-2.9, -0.36, 39.23], [-5.03, -7.54, 37.78], [-7.16, -7.54, 36.33], [-2.85, -0.4, 33.4], [-4.98, -7.56, 32.01], [-7.12, -7.53, 30.54], [-2.96, -3.94, 50.95], [-1.86, -2.15, 49.5], [-3.99, -2.15, 48.05], [-2.9, -3.95, 45.12], [-1.8, -2.16, 43.67], [-3.94, -2.16, 42.22], [-2.9, -3.95, 39.23], [-1.8, -2.16, 37.78], [-3.94, -2.16, 36.33], [-2.82, -3.92, 33.42], [-1.76, -2.14, 31.92], [-3.91, -2.17, 30.47]], "relaxed_positions_A": [[-6.45, -5.07, 6.65], [-4.84, -0.13, 7.6], [-6.45, -2.09, 8.38], [-4.84, -6.54, 8.29], [-4.84, -4.0, 9.2], [-6.45, -7.11, 10.34], [-6.45, -1.0, 10.75], [-4.84, -4.11, 12.02], [-6.45, -6.08, 12.81], [-4.84, -1.59, 12.81], [-4.84, -8.04, 13.6], [-6.45, -2.14, 14.86], [-6.45, -5.0, 15.21], [-4.84, -8.06, 16.47], [-6.45, -1.06, 17.26], [-4.84, -5.54, 17.26], [-4.84, -3.03, 18.05], [-6.45, -6.09, 19.31], [-6.45, -8.94, 19.66], [-4.84, -3.05, 20.92], [-6.45, -5.01, 21.71], [-4.84, -0.53, 21.71], [-4.84, -6.98, 22.5], [-6.45, -1.09, 23.77], [-6.45, -3.95, 24.16], [-4.89, -7.05, 25.33], [-3.22, -0.09, 26.08], [-4.84, -4.5, 26.22], [-4.84, -1.95, 26.98], [-6.46, -5.43, 28.09], [-3.23, -5.07, 6.65], [-1.61, -0.13, 7.6], [-3.23, -2.09, 8.38], [-8.07, -6.54, 8.29], [-1.61, -4.0, 9.2], [-3.23, -7.11, 10.34], [-3.23, -1.0, 10.75], [-1.61, -4.11, 12.02], [-3.23, -6.08, 12.81], [-1.61, -1.59, 12.81], [-8.06, -8.04, 13.6], [-3.23, -2.14, 14.86], [-3.23, -5.0, 15.21], [-8.06, -8.06, 16.47], [-3.23, -1.06, 17.26], [-8.06, -5.54, 17.26], [-1.61, -3.03, 18.05], [-3.23, -6.09, 19.31], [-3.23, -8.94, 19.66], [-1.61, -3.05, 20.92], [-3.23, -5.01, 21.71], [-1.61, -0.53, 21.71], [-8.06, -6.98, 22.5], [-3.22, -1.14, 23.75], [-3.23, -3.98, 24.14], [-8.01, -7.05, 25.33], [-6.44, 0.02, 26.11], [-8.05, -4.5, 26.21], [-1.61, -1.95, 26.96], [-3.22, -6.08, 27.73], [-6.2, -5.75, 51.03], [-5.1, -3.96, 49.58], [-7.23, -3.96, 48.13], [-6.14, -5.76, 45.2], [-5.05, -3.97, 43.75], [-7.18, -3.97, 42.3], [-6.14, -5.76, 39.31], [-5.05, -3.97, 37.86], [-7.18, -3.97, 36.41], [-6.06, -5.76, 33.48], [-4.95, -3.95, 32.06], [-7.08, -4.02, 30.49], [-2.97, -7.54, 51.03], [-8.33, -5.75, 49.58], [-4.01, -5.75, 48.13], [-2.91, -7.55, 45.2], [-8.27, -5.76, 43.75], [-3.95, -5.76, 42.3], [-2.91, -7.55, 39.31], [-8.27, -5.76, 37.86], [-3.95, -5.76, 36.41], [-2.85, -7.58, 33.47], [-8.19, -5.79, 32.08], [-3.87, -5.75, 30.59], [-6.2, -2.17, 51.03], [-5.1, -0.38, 49.58], [-0.78, -0.37, 48.13], [-6.14, -2.17, 45.2], [-5.05, -0.38, 43.75], [-0.73, -0.38, 42.3], [-6.14, -2.17, 39.31], [-5.05, -0.38, 37.86], [-0.73, -0.38, 36.41], [-6.11, -2.17, 33.42], [-5.0, -0.39, 31.97], [-0.67, -0.36, 30.48], [-2.97, -0.37, 51.03], [-5.1, -7.55, 49.58], [-7.23, -7.54, 48.13], [-2.91, -0.38, 45.2], [-5.05, -7.55, 43.75], [-7.18, -7.55, 42.3], [-2.91, -0.38, 39.31], [-5.05, -7.55, 37.86], [-7.18, -7.55, 36.41], [-2.85, -0.42, 33.43], [-5.0, -7.57, 32.02], [-7.12, -7.55, 30.56], [-2.97, -3.96, 51.03], [-1.88, -2.17, 49.58], [-4.01, -2.16, 48.13], [-2.91, -3.97, 45.2], [-1.82, -2.17, 43.75], [-3.95, -2.18, 42.3], [-2.91, -3.97, 39.31], [-1.82, -2.17, 37.86], [-3.95, -2.18, 36.41], [-2.82, -3.93, 33.45], [-1.77, -2.16, 31.92], [-3.91, -2.2, 30.49]], "largest_force_eV_per_A": 0.012}, "notes_on_the_results": {"warnings": ["Alone, the slab of OsSb₂ has states deep in its gap, as a face that isn't fully reconstructed does. Its bare levels, the dipole and the work may therefore be far from a real surface's, and so may the line-up where the crystals hardly bond.", "The joined cell has next to no gap in r²SCAN, so the offsets depend on how the states there are filled."]}, "run_times": ["structure search with the learned potential PET-MAD and D3 (120 atoms): 178 s on 16 vCPUs (AMD EPYC).", "r²SCAN+rVV10 potentials and edges of a bulk crystal in our DFT code, 2 runs (3 to 6 atoms): 4 to 11 s each on 16 vCPUs (AMD EPYC, Intel Xeon).", "HSE06 band edges of a bulk crystal in our DFT code, 2 runs (3 to 6 atoms): 8 to 11 s each on 16 vCPUs (AMD EPYC).", "r²SCAN+rVV10 relaxation of a slab in our DFT code, 3 runs (60 to 120 atoms): 55 to 549 s each on 16 vCPUs (Intel Xeon).", "r²SCAN+rVV10 single point of a slab in our DFT code, 3 runs (60 to 120 atoms): 81 to 273 s each on 16 vCPUs (Intel Xeon)."]}